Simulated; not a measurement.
{"film": "amorphous In–Ga–Sn–Zn oxide (In:Ga:Sn:Zn = 2:1:1:2)", "defect": "an oxygen vacancy", "series": "Oxygen vacancies in amorphous In–Ga–Sn–Zn oxide (In:Ga:Sn:Zn = 2:1:1:2), from site to site", "method": "Plane-wave PAW DFT in our DFT code, at the one k-point (¼, ¼, ¼) and at the film's own fixed lattice. r²SCAN found the structures, with the middle of a smooth cutoff at 330 eV in the searches and then at 540 eV. HSE06, DD-PBE0 and HISS are single points at those structures, at 510 eV. DD-PBE0 has 1/ε∞ = 0.259 of exact exchange, by the film's calculated ε∞, and HISS is a double range-separated hybrid. An even number of electrons was relaxed without spin, and then tested for a lower magnetic state in r²SCAN, but in the hybrids only at saddles with a narrow gap. \"HSE06, relaxed\" is no single point, but has each structure converged again in HSE06. At each charge DFT relaxed starting structures about the site, and for a full shell that stayed there a learned potential proposed more. The lowest form at the site was taken, which needn't be the lowest in the cell. Where hops were searched, it then settled, step by step, into any lower minimum that it reaches with its electrons kept, either over less than 0.2 eV or, if that minimum is no hop away, by a way no higher than its lowest hop. Values are for the settled form unless they say otherwise. A vacancy lies at that O site of the perfect film which is left over when all O are matched to those by the least movement, so it can move while trapped electrons stay on some of the same metals. An ionised one often settles at another site, and its main level then includes that move. Annealing, which wasn't done, would let an ionised one find lower sites and the glass close up further about it, and so raise its levels. Where no other start held two electrons, some moved metals or an O by 1 to 3 Å to make room for them, and how fast such a form arises is unknown. A hop moves an O or H by over 1.5 Å to another site, or changes what an H is bonded to. It keeps any trapped electrons at every minimum and saddle on its way, and in r²SCAN has a barrier back of at least 0.15 eV. Its barrier is r²SCAN's highest saddle over the start, with no zero-point energy or correction for images. Where it has several, those within 0.1 eV of that one were tested too, and some lower ones, as where its prefactor is large. Its rate adds the waiting time over any of them that lengthens the wait by a quarter or more in some method. An untested one may still be the slowest. A rate is along that one way, and counts no time in any minimum but the start. A hop's end may fall further. A single hop may be undone, so these aren't the activation energies of diffusion. Climbing-image nudged elastic bands (NEBs) ran towards the likeliest neighbouring minima. A saddle was sought at each hump, and any that converged was relaxed down both sides, until saddles, or NEBs with no hump, joined the two ends, or a few rounds had run. The lowest hops found are given, with each sort of end in turn. Rates are from harmonic transition-state theory with quantum modes and no thermal expansion, times Skodje and Truhlar's tunnelling factor for a parabolic barrier. A prefactor is one saddle's rate divided by exp(−barrier/kT), so it includes the zero-point energy, which the barrier leaves out. Every method's rate has r²SCAN's prefactor, in which any other mode within 15 cm⁻¹ of zero counts as 15. The modes are the whole cell's, at the lower cutoff. Structures and charges are r²SCAN's. A metal counts as bonded to O and to H within 2.65 and 2.45 Å for In, 2.35 and 2.2 Å for Ga, 2.6 and 2.35 Å for Sn and 2.5 and 2.25 Å for Zn. A bond to O is broken or made if it passes that by 0.15 Å on both sides. Coordinates are in Å from the O, the vacant site, the H or the middle of two H.", "film's_making": "The film is modelled by 6 cubic and periodic cells of 145 atoms, with no surface and no hydrogen of their own. They're fully oxidised (In at +3, Ga at +3, Sn at +4, Zn at +2), so no cation dopes them, and they have no carriers. A learned potential cooled each from a melt, at 30 K/ps from 1,900 to 700 K, at no pressure. Its cations began mixed at random, and cells so small can't show whether they would separate. 1 more of this film's cells was dropped for beginning to crystallise. r²SCAN relaxed the cells to zero pressure, though a cube keeps a shear stress, mostly of 1 to 2 GPa, and aged them: it put a vacancy (neutral, and +2) or a proton at each O, or a hydride beside each metal atom, relaxed, undid that and relaxed again, and kept forms that were over 0.04 eV lower with no O–O or metal–metal bond. A wider search can still find lower ones. A sputtered or ALD film isn't made so, and its structure may differ.", "known_errors": "A random sample of defects was repeated, across some tens of amorphous oxides of In or Sn with various other cations. At the same structures, 55 r²SCAN barriers differed in VASP by 0.04 eV (root mean square; 5% of their mean). Against the RPA at the same structures, 227 barriers differed by 14% of their mean in r²SCAN, 8% in HSE06, 7% in DD-PBE0 and 18% in HISS (root mean squares). On average r²SCAN's were 7% lower, and HISS's 7% higher. The following tests are of the same methods in amorphous In–Ga–Zn oxides, and not in this film. At 34 sites r²SCAN's search was repeated with twice the effort and another seed. Of their 50 lowest barriers, 37 stayed within 0.05 eV. The rest moved by a median of 24%, and three several-fold, mostly as the defect began in another form. At the full cutoff and with opposite finite differences, 12 hops' r²SCAN prefactors moved by 0.08 of a decade (root mean square; 20%), but the harmonic approximation itself wasn't tested. Converged again in cells eight times as large, in r²SCAN at the lower cutoff, 61 barriers moved by 0.10 eV (root mean square; 12% of their mean), and most where the defect rearranges the film widely. Nine more had saddles whose filled level lay over r²SCAN's conduction edge or within 0.3 eV of it, and at least four of those ionised. Even with their electrons kept at the defect, the nine fell by 25% on average (17% in HSE06 at those structures), and two by over 75%. ", "lab_check": "Nothing that this method gives for defects in this film has been checked against measurements. Against six measured amorphous oxides with Sn or Mg, HSE06's gaps were on average 31% too narrow, and HISS's and DD-PBE0's 12 and 15% off (root mean squares). What follows is of the same method in oxides of In, Ga and Zn alone. We found no measured barrier or rate that is known to be this defect's, so these values are unchecked. Models of films' anneals and transistors' drift that were built on like calculations have missed their tests against measurements.", "cell": {"atoms": "In20 Ga10 Sn10 Zn20 O85", "side_Å": 12.07, "film's_density_g/cm³": 6.36}, "site": "cell 1, site 73 (In2GaZn), an O that was chosen at random, apart from its cell's others", "charges": [{"charge": "+2", "start": {"vacant_O_site_in_the_perfect_film": {"its_metals_(and_how_many_O_each_has)": "Ga at 1.88 Å (5 O), Zn at 1.92 Å (4 O), In at 2.12 Å (6 O), In at 2.33 Å (5 O)", "Bader_charge_e": -1.31, "electron's_potential_energy_over_the_mean_at_O_eV": -0.49}}, "search": "13 relaxations at neighbouring places, 26 NEBs and 28 saddles", "hops": [{"hop": "the vacancy moves", "saddles_on_the_way": 3, "at_the_highest": "a rearrangement on the way", "film's_change": {"furthest_move": "O by 3.24 Å", "move_over_0.5_Å": "3 O, 2 Ga, 1 Zn and 1 In", "bonds_broken": "1 In–O, 2 Ga–O, 1 Sn–O and 4 Zn–O", "bonds_made": "2 In–O, 4 Ga–O and 3 Zn–O"}, "saddle": {"its_unstable_mode_moves_most": "Ga", "moving_O's_metals": "Ga at 2.09 Å (5 O), Sn at 2.12 Å (6 O), In at 2.22 Å (6 O)", "atoms_within_3.5_Å_of_the_moving_O_xyz": "O 0.00 0.00 0.00; Ga -1.73 -0.18 -1.17; Sn -0.24 -1.87 0.97; In 0.49 2.16 0.12; Ga 2.24 0.22 -0.70; O -1.46 -1.95 -0.73; O 1.49 1.59 -1.63; O 2.32 1.13 1.13; O 1.12 -1.15 2.36; O -2.91 0.75 -0.07; O -1.04 0.53 -2.81; In 0.78 0.89 2.97; O 3.00 -1.35 -0.11; O -1.01 2.96 -1.09; O -1.93 -1.76 2.15; O 0.90 -3.33 -0.06", "imaginary_wavenumber_cm⁻¹": 82}, "end": {"metals_about_the_emptied_site": "GaSnZn"}, "end_over_the_start_eV": {"r²SCAN": -2.0, "HSE06": -1.95, "DD-PBE0": -1.95, "HISS": -1.93, "HSE06, relaxed": -1.93}, "barrier_eV": {"r²SCAN": 0.43, "HSE06": 0.46, "DD-PBE0": 0.47, "HISS": 0.65, "HSE06, relaxed": 0.47}, "barrier's_range_across_methods": {"eV": 0.21, "percent_of_their_mean": 43}, "zero-point_change_eV": -0.04, "other_saddles_that_slow_it": [{"over_r²SCAN's_highest_eV": {"r²SCAN": 0.0, "HSE06": -0.05, "DD-PBE0": -0.06, "HISS": -0.19}, "imaginary_wavenumber_cm⁻¹": 209, "zero-point_change_eV": 0.0, "prefactor_THz": {"100 °C": 2.6, "250 °C": 2.7, "400 °C": 2.7}}, {"over_r²SCAN's_highest_eV": {"r²SCAN": -0.05, "HSE06": -0.1, "DD-PBE0": -0.11, "HISS": -0.2}, "imaginary_wavenumber_cm⁻¹": 104, "zero-point_change_eV": -0.01, "prefactor_THz": {"100 °C": 5.5, "250 °C": 5.3, "400 °C": 5.3}}], "rates": {"100 °C": {"prefactor_THz": 6.5, "log10_of_the_rate_per_second": {"r²SCAN": 6.4, "HSE06": 6.4, "DD-PBE0": 6.2, "HISS": 4.1, "HSE06, relaxed": 6.3}, "range_in_decades": 2.3}, "250 °C": {"prefactor_THz": 5.4, "log10_of_the_rate_per_second": {"r²SCAN": 8.0, "HSE06": 8.0, "DD-PBE0": 7.9, "HISS": 6.5, "HSE06, relaxed": 8.0}, "range_in_decades": 1.6}, "400 °C": {"prefactor_THz": 5.0, "log10_of_the_rate_per_second": {"r²SCAN": 8.9, "HSE06": 8.9, "DD-PBE0": 8.9, "HISS": 7.8, "HSE06, relaxed": 8.9}, "range_in_decades": 1.1}}, "notes": ["Its rates count the other saddles given too, while the barrier and the prefactor beside them are those of r²SCAN's highest alone. A height over it is from single points at both saddles, as the search left them, with spin tested only at a narrow gap. Relaxed HSE06 takes HSE06's."]}, {"hop": "the vacancy moves", "saddles_on_the_way": 4, "at_the_highest": "a rearrangement on the way", "film's_change": {"furthest_move": "O by 1.54 Å", "move_over_0.5_Å": "13 O, 1 Ga, 2 Zn and 3 In", "bonds_broken": "4 In–O, 2 Ga–O and 6 Zn–O", "bonds_made": "5 In–O, 1 Ga–O and 5 Zn–O"}, "saddle": {"its_unstable_mode_moves_most": "O", "moving_O's_metals": "Sn at 2.04 Å (6 O), In at 2.05 Å (5 O)", "atoms_within_3.5_Å_of_the_moving_O_xyz": "O 0.00 0.00 0.00; Sn -1.22 0.83 1.40; In -0.29 -0.82 -1.86; Ga 0.93 2.31 -0.49; Ga 2.44 -0.74 0.01; O 2.23 1.27 0.46; O 1.94 -0.65 -1.86; O -0.60 2.64 0.55; O -2.67 1.01 0.00; O 2.01 -0.97 1.83; O -1.08 -1.01 2.64; Zn -0.32 -2.49 1.76; O 0.22 1.39 2.81; O -2.07 -0.02 -2.52; O -0.17 -2.85 -1.62", "imaginary_wavenumber_cm⁻¹": 138}, "end": {"metals_about_the_emptied_site": "InSnZn"}, "end_over_the_start_eV": {"r²SCAN": 0.28, "HSE06": 0.11, "DD-PBE0": 0.1, "HISS": -0.1, "HSE06, relaxed": 0.12}, "barrier_eV": {"r²SCAN": 0.63, "HSE06": 0.47, "DD-PBE0": 0.46, "HISS": 0.36, "HSE06, relaxed": 0.47}, "barrier's_range_across_methods": {"eV": 0.27, "percent_of_their_mean": 57}, "zero-point_change_eV": 0.05, "other_saddles_that_slow_it": [{"over_r²SCAN's_highest_eV": {"r²SCAN": -0.2, "HSE06": -0.01, "DD-PBE0": 0.01, "HISS": 0.29}, "imaginary_wavenumber_cm⁻¹": 82, "zero-point_change_eV": -0.04, "prefactor_THz": {"100 °C": 6.5, "250 °C": 5.4, "400 °C": 5.0}}, {"over_r²SCAN's_highest_eV": {"r²SCAN": -0.25, "HSE06": -0.11, "DD-PBE0": -0.1, "HISS": 0.09}, "imaginary_wavenumber_cm⁻¹": 104, "zero-point_change_eV": -0.01, "prefactor_THz": {"100 °C": 5.5, "250 °C": 5.3, "400 °C": 5.3}}], "rates": {"100 °C": {"prefactor_THz": 0.59, "log10_of_the_rate_per_second": {"r²SCAN": 3.2, "HSE06": 5.4, "DD-PBE0": 5.5, "HISS": 4.1, "HSE06, relaxed": 5.3}, "range_in_decades": 2.3}, "250 °C": {"prefactor_THz": 0.75, "log10_of_the_rate_per_second": {"r²SCAN": 5.8, "HSE06": 7.3, "DD-PBE0": 7.4, "HISS": 6.5, "HSE06, relaxed": 7.3}, "range_in_decades": 1.6}, "400 °C": {"prefactor_THz": 0.82, "log10_of_the_rate_per_second": {"r²SCAN": 7.2, "HSE06": 8.3, "DD-PBE0": 8.4, "HISS": 7.8, "HSE06, relaxed": 8.3}, "range_in_decades": 1.2}}, "notes": ["Its rates count the other saddles given too, while the barrier and the prefactor beside them are those of r²SCAN's highest alone. A height over it is from single points at both saddles, as the search left them, with spin tested only at a narrow gap. Relaxed HSE06 takes HSE06's."]}, {"hop": "the vacancy moves", "saddles_on_the_way": 3, "film's_change": {"furthest_move": "O by 3.12 Å", "move_over_0.5_Å": "5 O and 2 Ga", "bonds_broken": "1 In–O, 2 Ga–O and 2 Zn–O", "bonds_made": "4 In–O, 2 Ga–O and 2 Zn–O"}, "saddle": {"its_unstable_mode_moves_most": "O", "moving_O's_metals": "Ga at 1.84 Å (4 O), In at 2.06 Å (5 O), Ga at 2.15 Å (5 O)", "atoms_within_3.5_Å_of_the_moving_O_xyz": "O 0.00 0.00 0.00; Ga -0.40 0.38 1.76; In 1.29 -1.47 -0.67; Ga 0.74 1.94 -0.55; O -0.50 2.17 1.08; Zn -2.48 -0.26 -0.79; O 1.31 1.15 -2.15; O -1.85 1.04 -1.98; O 0.49 -2.75 0.85; O 0.83 -0.59 2.74; O 0.56 -1.33 -2.57; Sn -0.29 0.49 -3.27; O 3.13 -1.17 0.16; O -2.00 0.54 2.72; In -1.69 -2.87 0.87", "imaginary_wavenumber_cm⁻¹": 120}, "end": {"metals_about_the_emptied_site": "InGa2Zn"}, "end_over_the_start_eV": {"r²SCAN": -1.73, "HSE06": -1.66, "DD-PBE0": -1.66, "HISS": -1.64, "HSE06, relaxed": -1.64}, "barrier_eV": {"r²SCAN": 0.69, "HSE06": 0.68, "DD-PBE0": 0.68, "HISS": 0.72, "HSE06, relaxed": 0.68}, "barrier's_range_across_methods": {"eV": 0.04, "percent_of_their_mean": 6}, "zero-point_change_eV": 0.0, "rates": {"100 °C": {"prefactor_THz": 3.5, "log10_of_the_rate_per_second": {"r²SCAN": 3.2, "HSE06": 3.4, "DD-PBE0": 3.4, "HISS": 2.9, "HSE06, relaxed": 3.3}, "range_in_decades": 0.5}, "250 °C": {"prefactor_THz": 3.7, "log10_of_the_rate_per_second": {"r²SCAN": 5.9, "HSE06": 6.0, "DD-PBE0": 6.0, "HISS": 5.6, "HSE06, relaxed": 6.0}, "range_in_decades": 0.4}, "400 °C": {"prefactor_THz": 3.7, "log10_of_the_rate_per_second": {"r²SCAN": 7.4, "HSE06": 7.5, "DD-PBE0": 7.5, "HISS": 7.2, "HSE06, relaxed": 7.5}, "range_in_decades": 0.3}}}]}, {"charge": "0", "start": {"vacant_O_site_in_the_perfect_film": {"its_metals_(and_how_many_O_each_has)": "Ga at 1.88 Å (5 O), Zn at 1.92 Å (4 O), In at 2.12 Å (6 O), In at 2.33 Å (5 O)", "Bader_charge_e": -1.31, "electron's_potential_energy_over_the_mean_at_O_eV": -0.49}, "trapped_electrons": {"of_the_highest_filled_level": "Zn with 3 O has 16% (and gains 0.47 e), Ga with 4 O has 14% (and gains 0.55 e), In with 5 O has 7% (and gains 0.26 e)", "closest_of_those_metals": "Zn–Ga at 2.55 Å, against 3.15 in the perfect film"}}, "search": "14 relaxations at neighbouring places, 12 NEBs and 10 saddles", "ionising": "It can give electrons to the conduction band. In r²SCAN the lowest such way found has its top 1.09 eV over the start. That is only an upper bound, and has no rate, since the band lies well over its true edge at this k-point.", "hops": "None with a converged saddle and its electrons trapped all the way was found within about 3.5 eV, which doesn't show that there is none.", "notes": ["The search went on past any minimum in which its electrons stayed on the same two metals, or in the same lone pair of a Sn, Sb or Ge, and counted that as its own site."]}], "note_on_the_runs": "A run of rough relaxations has up to four, with the time of all and the steps of the longest.", "run_times": ["rough r²SCAN relaxations of a search, in our DFT code, 8 runs (144 atoms): 97 to 1,666 s each on 4 vCPUs (AMD EPYC, Intel Xeon).", "rough r²SCAN bands, with their saddles and descents, in our DFT code, 38 runs (144 atoms): 148 to 2,105 s each on 4 vCPUs (AMD EPYC, Intel Xeon).", "r²SCAN saddle search and single point, in our DFT code, 4 runs (144 atoms): 198 to 480 s each on 8 vCPUs (AMD EPYC).", "single points in HSE06, DD-PBE0, HISS, with the search for lower states, in our DFT code, 6 runs (144 atoms): 36 to 53 s each on one H100.", "HSE06 saddle search and single point, in our DFT code, 3 runs (144 atoms): 27 to 46 s each on one H100.", "r²SCAN relaxation and single point, in our DFT code, 3 runs (144 atoms): 134 to 173 s each on 8 vCPUs (AMD EPYC).", "HSE06 relaxation and single point, in our DFT code, 3 runs (144 atoms): 20 to 21 s each on one H100.", "the whole cell's rough r²SCAN force constants, by finite differences, in our DFT code, 7 runs (144 atoms): 137 to 239 s each on one H100.", "single points in r²SCAN, HSE06, DD-PBE0, HISS, with the search for lower states, in our DFT code, 6 runs (144 atoms): 40 to 62 s each on one H100."]}